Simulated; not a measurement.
{"material": "P4/mmm TiAl(110) on Ia-3d Y₃Al₅O₁₂(100)", "family": "metals on semiconductors and insulators", "design": {"substrate": "Y3Al5O12", "film": "TiAl", "fit": 1}, "method": "One abrupt interface between two stoichiometric slabs in vacuum, at 0 K, with the film strained to the substrate. Indices are on the axes of each space group's standard setting. Each crystal was relaxed beforehand in r²SCAN+rVV10 in VASP. The learned potential PET-MAD ranked its faces and endings, and with D3 chose the arrangement, and but for magnetic metals and some other magnets set the film's thinning and inner displacements and each slab's far face, which DFT holds as they are. r²SCAN+rVV10 in our DFT code (PAW, 480 eV, dipole correction) relaxed up to 6 Å on each side of the interface, and the same atoms of each slab alone, for up to three pairs of endings. The values are those of the pair with the highest work of separation less the cost of its two cuts, which is the potential's less what the bare slabs gain in DFT. Band edges are those of the unstrained bulk crystals in HSE06, plus any spin–orbit shift from r²SCAN in VASP, lined up by the atoms' potentials in each slab's middle, and followed to the interface along any field there.", "check_against_measurements": {"summary": "The barriers were compared with published measurements on 249 pairs, whatever face was measured and with a pair's two barriers related by its measured gap, and were 0.45 eV off for electrons and 0.53 for holes (root mean square), with the largest misses on wide gaps. Their differences between two substrates under one metal beat predicting none, though for electrons only narrowly without the gaps of over 5 eV, but those between two metals on one substrate didn't: they were 0.44 eV off against 0.38, though 70% of those measured at 0.2 eV or more had the right sign. The works were compared with those of 62 pairs, mostly from liquid drops on ceramics or glass and then raised by 28% (the median by which the solid metals' calculated surface energies exceed their liquids' measured surface tensions), and were 0.76 J/m² too high on average, most of all on nitrides, SiC and diamond, and their differences were worse than predicting none (1.04 against 0.54 J/m²). The dipole is unchecked. Where two metals' barriers were calculated to differ by 0.65 eV or more, the measured difference was typically a third of that, so a ranking of metals is the calculation's, and may not hold in real contacts. The 25 electron barriers that were calculated at 0.6 eV or less, with 1.5 eV or more for holes, were 0.5 eV too low on average. About a fifth of the library was added after this comparison: most of its magnets, ordered alloys and semimetals, every crystal of over 24 atoms, and those with Pr, Nd or a noble gas. Eleven electron barriers with those metals, seven of them Cr's, were then 0.77 eV off, or 0.43 without Cr on BN, which was 2.2 eV too low. Three more were stopped unfinished.", "properties": {"electron barrier": {"bar": "missed, with an error in a change of substrate of 0.63 eV, against a bar of 0.40 and 1.31 for predicting no change", "least_change_taken_as_resolved": "0.65 eV"}, "hole barrier": {"bar": "missed, with an error in a change of substrate of 0.80 eV, against a bar of 0.40 and 1.71 for predicting no change", "least_change_taken_as_resolved": "0.8 eV"}}, "failed": {"a barrier's change between two metals on one substrate": "an error of 0.44 eV, against a bar of 0.40 and 0.38 for predicting no change", "work of separation": "an error in a change of 1.04 J/m², against a bar of 0.45 and 0.54 for predicting no change"}}, "known_limit": "Against measurements of liquid metals on crystals with a gap, this method's works of separation did worse than predicting no change. They are those of ideal, clean faces, and can be many times the measured ones, above all on diamond, SiC and nitrides.", "warnings": ["Only those faces of Y₃Al₅O₁₂ that have small cells were tried, so it may have one of lower energy.", "Nothing tests how far the two crystals would react in time, or whether this interface could be grown. Other faces, endings or oxygen contents can give very different values."], "caution": "Some of these results are doubtful; see the notes after them.", "substrate": {"formula": "Y3Al5O12", "space_group": "Ia-3d", "lattice_lengths_A": [11.98, 11.98, 11.98], "face": "(100)", "cells_in_the_ending": 1, "outer_planes_before_relaxing": "YAlO, O₃ at 0.6 Å, O₈ at 1.3 Å, Y₄Al₈ at 1.8 Å (the cut goes through a plane of Y₂Al₂O₄, and leaves it partly filled, with YAlO)", "on_the_relaxed_bare_face": "each element's outermost atom lies at a depth of 0.0 Å for O, 0.3 Å for Y and 0.6 Å for Al", "hse06_gap_eV": 6.25, "r2scan_rvv10_gap_without_spin_orbit_coupling_eV": 5.06, "spin_orbit_coupling_included": true, "bare_ionisation_energy_eV": 7.69, "bare_electron_affinity_eV": 1.44}, "film": {"formula": "TiAl", "space_group": "P4/mmm", "lattice_lengths_A": [2.806, 2.806, 4.061], "face": "(110)", "cells_in_the_ending": 1, "outer_planes_before_relaxing": "TiAl, TiAl at 2.0 Å", "on_the_relaxed_bare_face": "each element's outermost atom lies at a depth of 0.0 Å for Al and 0.0 Å for Ti", "note": "The lattice lengths are the unstrained crystal's, and the bare levels the strained film's.", "bare_work_function_eV": 4.16}, "fit": "9 cells of TiAl(110) on 1 of Y₃Al₅O₁₂(100), with [1-10] along [001], in 143.5 Å² and 388 atoms; the film is strained by +0.6% and −1.7% in the plane and +0.6% along its normal", "values": {"electron_barrier_eV": 1.26, "hole_barrier_eV": 4.98, "work_of_separation_J_per_m2": 1.37, "shortest_distance_across_A": 1.85, "interface_dipole_eV": 1.46}, "standard_errors": {}, "definitions": {"electron_barrier_eV": "The substrate's conduction edge less the Fermi level.", "hole_barrier_eV": "The Fermi level less the substrate's valence edge.", "work_of_separation_J_per_m2": "The energy to part the interface into two relaxed slabs, with the film still strained.", "shortest_distance_across_A": "The shortest distance between an atom of the substrate and one of the film.", "interface_dipole_eV": "How far joining raises the film's levels against the substrate's, from where a common vacuum level puts them."}, "search": ["the learned potential PET-MAD, with D3's dispersion, relaxed 32 placings, and has a work of separation of 1.57 J/m² for this one", "Y₃Al₅O₁₂ ends, before relaxing and in one cell of its face, in YAlO, O₃ at 0.6 Å, O₈ at 1.3 Å, Y₄Al₈ at 1.8 Å (the cut goes through a plane of Y₂Al₂O₄, and leaves it partly filled, with YAlO)", "TiAl ends, before relaxing and in one cell of its face, in TiAl, TiAl at 2.0 Å", "TiAl's (110) is (100) on the fcc-like axes that are often used for it"], "other_endings": [], "bonding": "shortest distance across 1.85 Å (Al–O, the film's atom first); contacts within 1.17 times their covalent radii and 0.7 Å of both atoms' shortest: Al–O 2.8 per nm² at 1.85–2.04 Å, Ti–O 5.6 per nm² at 2.01–2.41 Å, Al–Al 0.7 per nm² at 2.33 Å, Ti–Al 2.1 per nm² at 2.78–2.96 Å, Al–Y 2.8 per nm² at 2.89–3.25 Å, Ti–Y 0.7 per nm² at 3.43 Å", "structure": {"cell_A": [[11.98, 0.0, 0.0], [0.0, 11.98, 0.0], [0.0, 0.0, 46.08]], "symbols": "O Y Al O O O O O O O O O O O Y Y Y Y Al Al Al Al Al Al Al Al O O O O O O O O O O O O Y Y Al Al O O O O O O O O O O O O Y Y Y Y Al Al Al Al Al Al Al Al O O O O O O O O O O O O Y Y Al Al O O O O O O O O O O O O Y Y Y Y Al Al Al Al Al Al Al Al O O O O O O O O O O O O Y Y Al Al O O O O O O O O O O O O Y Y Y Y Al Al Al Al Al Al Al Al O O O O O O O O O O O O Y Y Al Al O O O O O O O O O O O O Y Y Y Y Al Al Al Al Al Al Al Al O O O O O O O O O O O O Y Y Al Al O O O O O O O O O O O O Y Y Y Y Al Al Al Al Al Al Al Al O O O O O O O O O O O O Y Y Al Al O O O O O O O O O O O O Y Y Y Y Al Al Al Al Al Al Al Al O O O O O O O O O O O Y Al O Ti Al Ti Al Ti Al Ti Al Ti Al Ti Al Ti Al Ti Al Ti Al Ti Al Ti Al Ti Al Ti Al Ti Al Ti Al Ti Al Ti Al Ti Al Ti Al Ti Al Ti Al Ti Al Ti Al Ti Al Ti Al Ti Al Ti Al Ti Al Ti Al Ti Al Ti Al Ti Al Ti Al Ti Al Ti Al Ti Al Ti Al Ti Al Ti Al Ti Al Ti Al Ti Al Ti Al Ti Al Ti Al Ti Al Ti Al Ti Al Ti Al Ti Al Ti Al Ti Al Ti Al Ti Al", "substrate_atoms": 280, "positions_from_the_learned_potential_A": [[3.44, 8.16, 6.73], [3.05, 6.22, 7.02], [8.24, 7.06, 7.39], [5.26, 6.11, 7.38], [0.71, 5.68, 7.32], [6.47, 0.23, 7.28], [1.26, 9.34, 7.92], [10.67, 3.39, 7.98], [4.76, 2.68, 8.08], [7.06, 8.28, 7.65], [2.22, 1.45, 8.23], [8.18, 5.45, 7.93], [9.74, 7.79, 7.83], [3.8, 10.69, 8.33], [6.05, 10.54, 8.41], [0.18, 7.47, 8.48], [0.06, 1.6, 8.67], [5.93, 4.47, 8.59], [9.35, 9.17, 8.91], [3.05, 2.94, 8.74], [9.17, 2.77, 8.74], [3.1, 9.03, 8.21], [6.03, 1.47, 8.34], [11.92, 4.57, 8.46], [0.69, 10.15, 9.3], [5.76, 7.37, 8.49], [3.47, 4.73, 8.86], [9.76, 1.13, 8.9], [8.44, 10.63, 8.94], [2.39, 7.2, 8.95], [4.72, 8.54, 9.23], [7.38, 2.68, 8.76], [1.11, 3.48, 9.22], [11.03, 9.41, 9.43], [0.58, 11.78, 9.77], [5.48, 0.47, 9.76], [6.52, 6.38, 9.8], [11.26, 5.71, 9.69], [8.96, 5.95, 10.05], [3.12, 0.08, 9.8], [9.02, 11.94, 9.95], [2.94, 5.94, 10.03], [8.68, 8.31, 10.36], [9.31, 3.62, 10.35], [2.22, 9.74, 10.32], [3.35, 2.39, 10.43], [6.37, 10.2, 10.92], [0.38, 7.73, 11.01], [5.65, 4.16, 10.93], [11.59, 1.82, 10.98], [1.75, 5.37, 11.21], [10.18, 11.38, 11.2], [4.16, 6.53, 11.18], [7.82, 0.64, 11.13], [1.49, 2.99, 11.58], [10.5, 8.95, 11.68], [4.47, 9.03, 11.44], [7.47, 2.96, 11.6], [5.96, 6.0, 11.53], [5.99, 0.0, 11.49], [11.97, 5.99, 11.54], [11.98, 0.04, 11.58], [10.47, 3.02, 11.57], [1.44, 8.95, 11.67], [7.48, 8.98, 11.54], [4.51, 2.98, 11.59], [10.19, 6.59, 11.93], [1.76, 0.62, 11.95], [7.78, 5.38, 11.91], [4.2, 11.36, 11.87], [5.64, 1.78, 12.21], [11.58, 4.23, 12.17], [6.32, 7.79, 12.15], [0.32, 10.18, 12.23], [3.36, 3.6, 12.77], [2.63, 8.38, 12.77], [9.35, 2.39, 12.77], [8.62, 9.59, 12.77], [3.0, 5.99, 13.05], [8.99, 0.0, 13.05], [3.0, 0.0, 13.05], [8.99, 5.99, 13.05], [11.37, 0.37, 13.34], [6.6, 11.61, 13.34], [5.38, 5.62, 13.34], [0.61, 6.36, 13.34], [7.2, 3.36, 13.94], [4.78, 9.35, 13.94], [10.77, 8.62, 13.94], [1.21, 2.63, 13.94], [8.38, 7.2, 14.18], [2.39, 10.77, 14.18], [3.6, 1.21, 14.18], [9.59, 4.78, 14.18], [0.0, 4.49, 14.55], [5.99, 1.5, 14.55], [5.99, 7.49, 14.55], [0.0, 10.48, 14.55], [3.0, 3.0, 14.55], [8.99, 8.99, 14.55], [3.0, 8.99, 14.55], [8.99, 3.0, 14.55], [0.0, 7.49, 14.55], [5.99, 10.48, 14.55], [5.99, 4.49, 14.55], [0.0, 1.5, 14.55], [9.59, 10.77, 14.92], [3.6, 7.2, 14.92], [2.39, 4.78, 14.92], [8.38, 1.21, 14.92], [10.77, 2.63, 15.15], [1.21, 8.62, 15.15], [7.2, 9.35, 15.15], [4.78, 3.36, 15.15], [6.6, 5.62, 15.76], [11.37, 6.36, 15.76], [0.61, 0.37, 15.76], [5.38, 11.61, 15.76], [3.0, 0.0, 16.05], [8.99, 5.99, 16.05], [3.0, 5.99, 16.05], [8.99, 0.0, 16.05], [2.63, 2.39, 16.33], [3.36, 9.59, 16.33], [8.62, 3.6, 16.33], [9.35, 8.38, 16.33], [0.37, 4.21, 16.94], [6.36, 1.78, 16.94], [11.61, 10.2, 16.94], [5.62, 7.77, 16.94], [7.77, 11.37, 17.18], [4.21, 5.38, 17.18], [10.2, 0.61, 17.18], [1.78, 6.6, 17.18], [7.49, 8.99, 17.54], [4.49, 3.0, 17.54], [10.48, 3.0, 17.54], [1.5, 8.99, 17.54], [0.0, 0.0, 17.54], [0.0, 5.99, 17.54], [5.99, 0.0, 17.54], [5.99, 5.99, 17.54], [4.49, 8.99, 17.54], [7.49, 3.0, 17.54], [1.5, 3.0, 17.54], [10.48, 8.99, 17.54], [4.21, 0.61, 17.91], [7.77, 6.6, 17.91], [1.78, 11.37, 17.91], [10.2, 5.38, 17.91], [11.61, 7.77, 18.15], [5.62, 10.2, 18.15], [0.37, 1.78, 18.15], [6.36, 4.21, 18.15], [9.35, 9.59, 18.76], [8.62, 2.39, 18.76], [3.36, 8.38, 18.76], [2.63, 3.6, 18.76], [8.99, 0.0, 19.04], [3.0, 5.99, 19.04], [8.99, 5.99, 19.04], [3.0, 0.0, 19.04], [5.38, 6.36, 19.33], [0.61, 5.62, 19.33], [11.37, 11.61, 19.33], [6.6, 0.37, 19.33], [1.21, 9.35, 19.93], [10.77, 3.36, 19.93], [4.78, 2.63, 19.93], [7.2, 8.62, 19.93], [2.39, 1.21, 20.17], [8.38, 4.78, 20.17], [9.59, 7.2, 20.17], [3.6, 10.77, 20.17], [5.99, 10.48, 20.54], [0.0, 7.49, 20.54], [0.0, 1.5, 20.54], [5.99, 4.49, 20.54], [8.99, 8.99, 20.54], [3.0, 3.0, 20.54], [8.99, 3.0, 20.54], [3.0, 8.99, 20.54], [5.99, 1.5, 20.54], [0.0, 4.49, 20.54], [0.0, 10.48, 20.54], [5.99, 7.49, 20.54], [3.6, 4.78, 20.91], [9.59, 1.21, 20.91], [8.38, 10.77, 20.91], [2.39, 7.2, 20.91], [4.78, 8.62, 21.14], [7.2, 2.63, 21.14], [1.21, 3.36, 21.14], [10.77, 9.35, 21.14], [0.61, 11.61, 21.75], [5.38, 0.37, 21.75], [6.6, 6.36, 21.75], [11.37, 5.62, 21.75], [8.99, 5.99, 22.04], [3.0, 0.0, 22.04], [8.99, 0.0, 22.04], [3.0, 5.99, 22.04], [8.62, 8.38, 22.32], [9.35, 3.6, 22.32], [2.63, 9.59, 22.32], [3.36, 2.39, 22.32], [6.34, 10.19, 22.93], [0.36, 7.77, 22.93], [5.61, 4.21, 22.92], [11.64, 1.78, 22.94], [1.79, 5.37, 23.18], [10.21, 11.41, 23.19], [4.19, 6.61, 23.18], [7.75, 0.6, 23.15], [1.5, 2.99, 23.51], [10.49, 9.0, 23.49], [4.49, 8.98, 23.5], [7.47, 2.98, 23.47], [5.97, 6.0, 23.51], [5.95, 11.98, 23.53], [0.01, 5.97, 23.52], [0.05, 0.02, 23.56], [10.49, 2.98, 23.51], [1.5, 8.97, 23.5], [7.48, 8.99, 23.51], [4.48, 3.01, 23.51], [10.21, 6.59, 23.88], [1.82, 0.6, 23.97], [7.74, 5.36, 23.87], [4.18, 11.38, 23.98], [5.6, 1.8, 24.14], [11.61, 4.18, 24.15], [6.35, 7.79, 24.14], [0.4, 10.2, 24.12], [3.37, 3.65, 24.74], [2.59, 8.32, 24.73], [9.33, 2.33, 24.67], [8.61, 9.65, 24.71], [2.99, 5.98, 25.12], [8.94, 11.97, 24.98], [2.99, 11.98, 25.2], [8.96, 5.99, 24.94], [11.51, 0.37, 25.42], [6.56, 11.64, 25.29], [5.38, 5.65, 25.31], [0.61, 6.31, 25.31], [7.17, 3.32, 25.92], [4.76, 9.37, 25.95], [10.84, 8.64, 25.84], [1.24, 2.62, 26.01], [8.39, 7.29, 25.99], [2.4, 10.64, 26.24], [3.6, 1.31, 26.25], [9.51, 4.74, 26.08], [11.95, 4.44, 26.52], [5.85, 1.49, 26.49], [6.01, 7.53, 26.52], [0.13, 10.44, 26.44], [3.0, 3.07, 26.46], [9.01, 9.05, 26.48], [2.99, 8.89, 26.44], [8.97, 2.95, 26.39], [11.97, 7.45, 26.47], [6.0, 10.5, 26.49], [6.02, 4.52, 26.49], [0.08, 1.47, 26.73], [9.73, 10.77, 26.82], [3.62, 7.2, 26.96], [2.37, 4.79, 26.99], [8.31, 1.24, 26.84], [10.68, 2.58, 27.02], [1.23, 8.47, 27.25], [7.26, 9.43, 27.11], [4.75, 3.5, 27.2], [6.77, 5.66, 27.58], [11.29, 6.33, 27.64], [5.75, 11.57, 27.86], [9.03, 6.15, 27.76], [9.35, 0.18, 27.85], [9.53, 8.45, 28.2], [8.83, 9.92, 39.35], [6.83, 11.92, 39.34], [10.83, 9.92, 37.36], [8.83, 11.92, 37.4], [8.83, 9.93, 35.38], [10.83, 11.92, 35.38], [10.88, 9.89, 33.44], [8.84, 11.91, 33.44], [8.82, 9.85, 31.61], [10.87, 11.91, 31.48], [10.5, 9.87, 29.38], [8.79, 11.86, 30.08], [8.83, 1.93, 39.35], [6.83, 3.93, 39.34], [10.83, 1.94, 37.36], [8.83, 3.93, 37.4], [8.83, 1.94, 35.38], [10.83, 3.93, 35.38], [10.86, 1.95, 33.46], [8.83, 3.98, 33.43], [8.85, 2.0, 31.59], [10.91, 3.9, 31.47], [10.79, 2.1, 29.26], [8.89, 3.93, 29.67], [8.83, 5.93, 39.35], [6.83, 7.92, 39.34], [10.83, 5.93, 37.36], [8.83, 7.93, 37.4], [8.83, 5.93, 35.38], [10.83, 7.93, 35.38], [10.9, 5.94, 33.39], [8.83, 7.89, 33.44], [8.84, 5.95, 31.44], [10.89, 7.92, 31.4], [11.19, 5.78, 29.59], [8.65, 8.01, 29.79], [4.83, 9.92, 39.35], [2.84, 11.92, 39.34], [6.83, 9.92, 37.36], [4.84, 11.92, 37.4], [4.84, 9.93, 35.38], [6.83, 11.92, 35.38], [6.79, 9.91, 33.48], [4.81, 11.94, 33.42], [4.8, 10.0, 31.43], [6.75, 11.91, 31.53], [6.83, 10.02, 29.28], [4.9, 11.96, 29.46], [4.83, 1.93, 39.35], [2.84, 3.93, 39.34], [6.83, 1.94, 37.36], [4.84, 3.93, 37.4], [4.84, 1.94, 35.38], [6.83, 3.93, 35.38], [6.8, 1.97, 33.44], [4.81, 3.93, 33.37], [4.84, 1.94, 31.35], [6.79, 3.94, 31.39], [7.17, 1.86, 29.56], [4.73, 3.69, 29.24], [4.83, 5.93, 39.35], [2.84, 7.92, 39.34], [6.83, 5.93, 37.36], [4.84, 7.93, 37.4], [4.84, 5.93, 35.38], [6.83, 7.93, 35.38], [6.77, 5.92, 33.39], [4.79, 7.93, 33.38], [4.69, 5.9, 31.28], [6.68, 7.98, 31.48], [6.61, 6.02, 29.54], [4.81, 8.12, 29.48], [0.84, 9.92, 39.35], [10.83, 11.92, 39.34], [2.84, 9.92, 37.36], [0.84, 11.92, 37.4], [0.84, 9.93, 35.38], [2.84, 11.92, 35.38], [2.82, 9.93, 33.41], [0.85, 11.91, 33.41], [0.83, 9.94, 31.31], [2.83, 11.93, 31.48], [2.8, 10.22, 29.4], [0.53, 11.95, 29.23], [0.84, 1.93, 39.35], [10.83, 3.93, 39.34], [2.84, 1.94, 37.36], [0.84, 3.93, 37.4], [0.84, 1.94, 35.38], [2.84, 3.93, 35.38], [2.84, 1.93, 33.41], [0.89, 3.93, 33.38], [0.84, 1.86, 31.41], [2.86, 3.86, 31.3], [2.7, 1.65, 29.42], [0.97, 3.79, 29.5], [0.84, 5.93, 39.35], [10.83, 7.92, 39.34], [2.84, 5.93, 37.36], [0.84, 7.93, 37.4], [0.84, 5.93, 35.38], [2.84, 7.93, 35.38], [2.85, 5.93, 33.34], [0.88, 7.93, 33.36], [1.04, 5.96, 31.29], [2.86, 8.0, 31.3], [2.97, 5.95, 28.59], [1.05, 8.08, 29.28]], "relaxed_positions_A": [[3.44, 8.16, 6.73], [3.05, 6.22, 7.02], [8.24, 7.06, 7.39], [5.26, 6.11, 7.38], [0.71, 5.68, 7.32], [6.47, 0.23, 7.28], [1.26, 9.34, 7.92], [10.67, 3.39, 7.98], [4.76, 2.68, 8.08], [7.06, 8.28, 7.65], [2.22, 1.45, 8.23], [8.18, 5.45, 7.93], [9.74, 7.79, 7.83], [3.8, 10.69, 8.33], [6.05, 10.54, 8.41], [0.18, 7.47, 8.48], [0.06, 1.6, 8.67], [5.93, 4.47, 8.59], [9.35, 9.17, 8.91], [3.05, 2.94, 8.74], [9.17, 2.77, 8.74], [3.1, 9.03, 8.21], [6.03, 1.47, 8.34], [11.92, 4.57, 8.46], [0.69, 10.15, 9.3], [5.76, 7.37, 8.49], [3.47, 4.73, 8.86], [9.76, 1.13, 8.9], [8.44, 10.63, 8.94], [2.39, 7.2, 8.95], [4.72, 8.54, 9.23], [7.38, 2.68, 8.76], [1.11, 3.48, 9.22], [11.03, 9.41, 9.43], [0.58, 11.78, 9.77], [5.48, 0.47, 9.76], [6.52, 6.38, 9.8], [11.26, 5.71, 9.69], [8.96, 5.95, 10.05], [3.12, 0.08, 9.8], [9.02, 11.94, 9.95], [2.94, 5.94, 10.03], [8.68, 8.31, 10.36], [9.31, 3.62, 10.35], [2.22, 9.74, 10.32], [3.35, 2.39, 10.43], [6.37, 10.2, 10.92], [0.38, 7.73, 11.01], [5.65, 4.16, 10.93], [11.59, 1.82, 10.98], [1.75, 5.37, 11.21], [10.18, 11.38, 11.2], [4.16, 6.53, 11.18], [7.82, 0.64, 11.13], [1.49, 2.99, 11.58], [10.5, 8.95, 11.68], [4.47, 9.03, 11.44], [7.47, 2.96, 11.6], [5.96, 6.0, 11.53], [5.99, 0.0, 11.49], [11.97, 5.99, 11.54], [11.98, 0.04, 11.58], [10.47, 3.02, 11.57], [1.44, 8.95, 11.67], [7.48, 8.98, 11.54], [4.51, 2.98, 11.59], [10.19, 6.59, 11.93], [1.76, 0.62, 11.95], [7.78, 5.38, 11.91], [4.2, 11.36, 11.87], [5.64, 1.78, 12.21], [11.58, 4.23, 12.17], [6.32, 7.79, 12.15], [0.32, 10.18, 12.23], [3.36, 3.6, 12.77], [2.63, 8.38, 12.77], [9.35, 2.39, 12.77], [8.62, 9.59, 12.77], [3.0, 5.99, 13.05], [8.99, 0.0, 13.05], [3.0, 0.0, 13.05], [8.99, 5.99, 13.05], [11.37, 0.37, 13.34], [6.6, 11.61, 13.34], [5.38, 5.62, 13.34], [0.61, 6.36, 13.34], [7.2, 3.36, 13.94], [4.78, 9.35, 13.94], [10.77, 8.62, 13.94], [1.21, 2.63, 13.94], [8.38, 7.2, 14.18], [2.39, 10.77, 14.18], [3.6, 1.21, 14.18], [9.59, 4.78, 14.18], [0.0, 4.49, 14.55], [5.99, 1.5, 14.55], [5.99, 7.49, 14.55], [0.0, 10.48, 14.55], [3.0, 3.0, 14.55], [8.99, 8.99, 14.55], [3.0, 8.99, 14.55], [8.99, 3.0, 14.55], [0.0, 7.49, 14.55], [5.99, 10.48, 14.55], [5.99, 4.49, 14.55], [0.0, 1.5, 14.55], [9.59, 10.77, 14.92], [3.6, 7.2, 14.92], [2.39, 4.78, 14.92], [8.38, 1.21, 14.92], [10.77, 2.63, 15.15], [1.21, 8.62, 15.15], [7.2, 9.35, 15.15], [4.78, 3.36, 15.15], [6.6, 5.62, 15.76], [11.37, 6.36, 15.76], [0.61, 0.37, 15.76], [5.38, 11.61, 15.76], [3.0, 0.0, 16.05], [8.99, 5.99, 16.05], [3.0, 5.99, 16.05], [8.99, 0.0, 16.05], [2.63, 2.39, 16.33], [3.36, 9.59, 16.33], [8.62, 3.6, 16.33], [9.35, 8.38, 16.33], [0.37, 4.21, 16.94], [6.36, 1.78, 16.94], [11.61, 10.2, 16.94], [5.62, 7.77, 16.94], [7.77, 11.37, 17.18], [4.21, 5.38, 17.18], [10.2, 0.61, 17.18], [1.78, 6.6, 17.18], [7.49, 8.99, 17.54], [4.49, 3.0, 17.54], [10.48, 3.0, 17.54], [1.5, 8.99, 17.54], [0.0, 0.0, 17.54], [0.0, 5.99, 17.54], [5.99, 0.0, 17.54], [5.99, 5.99, 17.54], [4.49, 8.99, 17.54], [7.49, 3.0, 17.54], [1.5, 3.0, 17.54], [10.48, 8.99, 17.54], [4.21, 0.61, 17.91], [7.77, 6.6, 17.91], [1.78, 11.37, 17.91], [10.2, 5.38, 17.91], [11.61, 7.77, 18.15], [5.62, 10.2, 18.15], [0.37, 1.78, 18.15], [6.36, 4.21, 18.15], [9.35, 9.59, 18.76], [8.62, 2.39, 18.76], [3.36, 8.38, 18.76], [2.63, 3.6, 18.76], [8.99, 0.0, 19.04], [3.0, 5.99, 19.04], [8.99, 5.99, 19.04], [3.0, 0.0, 19.04], [5.38, 6.36, 19.33], [0.61, 5.62, 19.33], [11.37, 11.61, 19.33], [6.6, 0.37, 19.33], [1.21, 9.35, 19.93], [10.77, 3.36, 19.93], [4.78, 2.63, 19.93], [7.2, 8.62, 19.93], [2.39, 1.21, 20.17], [8.38, 4.78, 20.17], [9.59, 7.2, 20.17], [3.6, 10.77, 20.17], [5.99, 10.48, 20.54], [0.0, 7.49, 20.54], [0.0, 1.5, 20.54], [5.99, 4.49, 20.54], [8.99, 8.99, 20.54], [3.0, 3.0, 20.54], [8.99, 3.0, 20.54], [3.0, 8.99, 20.54], [5.99, 1.5, 20.54], [0.0, 4.49, 20.54], [0.0, 10.48, 20.54], [5.99, 7.49, 20.54], [3.6, 4.78, 20.91], [9.59, 1.21, 20.91], [8.38, 10.77, 20.91], [2.39, 7.2, 20.91], [4.78, 8.62, 21.14], [7.2, 2.63, 21.14], [1.21, 3.36, 21.14], [10.77, 9.35, 21.14], [0.61, 11.61, 21.75], [5.38, 0.37, 21.75], [6.6, 6.36, 21.75], [11.37, 5.62, 21.75], [8.99, 5.99, 22.04], [3.0, 0.0, 22.04], [8.99, 0.0, 22.04], [3.0, 5.99, 22.04], [8.62, 8.38, 22.32], [9.35, 3.6, 22.32], [2.63, 9.59, 22.32], [3.36, 2.39, 22.32], [6.34, 10.2, 22.92], [0.36, 7.77, 22.91], [5.62, 4.21, 22.9], [11.64, 1.77, 22.92], [1.79, 5.37, 23.17], [10.21, 11.41, 23.18], [4.2, 6.61, 23.17], [7.75, 0.59, 23.14], [1.5, 2.99, 23.55], [10.49, 8.99, 23.52], [4.49, 8.98, 23.53], [7.47, 2.98, 23.49], [5.97, 6.0, 23.52], [5.95, 11.98, 23.53], [0.02, 5.96, 23.53], [0.05, 0.01, 23.57], [10.5, 2.97, 23.5], [1.49, 8.97, 23.51], [7.48, 8.99, 23.52], [4.49, 3.01, 23.51], [10.21, 6.58, 23.88], [1.82, 0.59, 23.96], [7.75, 5.37, 23.87], [4.19, 11.39, 23.97], [5.61, 1.8, 24.13], [11.61, 4.18, 24.14], [6.35, 7.79, 24.13], [0.39, 10.2, 24.12], [3.38, 3.64, 24.73], [2.59, 8.33, 24.73], [9.35, 2.33, 24.66], [8.61, 9.64, 24.72], [3.0, 5.99, 25.13], [8.94, 11.95, 24.99], [2.99, 11.97, 25.21], [8.97, 5.98, 24.96], [11.51, 0.37, 25.4], [6.56, 11.64, 25.29], [5.4, 5.64, 25.3], [0.59, 6.3, 25.3], [7.18, 3.33, 25.91], [4.76, 9.38, 25.94], [10.83, 8.64, 25.84], [1.24, 2.62, 25.98], [8.41, 7.29, 26.01], [2.4, 10.63, 26.23], [3.61, 1.32, 26.23], [9.52, 4.71, 26.08], [11.95, 4.44, 26.56], [5.85, 1.5, 26.5], [6.0, 7.53, 26.55], [0.14, 10.44, 26.46], [3.01, 3.08, 26.46], [9.01, 9.05, 26.5], [2.99, 8.87, 26.45], [8.99, 2.93, 26.37], [11.94, 7.44, 26.47], [6.0, 10.5, 26.5], [6.03, 4.52, 26.49], [0.1, 1.45, 26.71], [9.72, 10.77, 26.83], [3.64, 7.19, 26.93], [2.36, 4.79, 26.94], [8.33, 1.23, 26.82], [10.69, 2.53, 27.07], [1.21, 8.45, 27.23], [7.25, 9.45, 27.13], [4.76, 3.5, 27.19], [6.74, 5.67, 27.6], [11.28, 6.32, 27.65], [5.73, 11.6, 27.86], [9.02, 6.12, 27.79], [9.33, 0.2, 27.86], [9.56, 8.46, 28.22], [8.82, 9.93, 39.43], [6.83, 11.93, 39.42], [10.82, 9.93, 37.44], [8.83, 11.93, 37.48], [8.83, 9.94, 35.46], [10.82, 11.93, 35.47], [10.87, 9.87, 33.5], [8.83, 11.92, 33.5], [8.83, 9.83, 31.64], [10.84, 11.91, 31.52], [10.46, 9.91, 29.37], [8.75, 11.87, 30.09], [8.82, 1.94, 39.43], [6.83, 3.94, 39.42], [10.82, 1.95, 37.44], [8.83, 3.94, 37.48], [8.83, 1.95, 35.46], [10.82, 3.94, 35.47], [10.87, 1.97, 33.52], [8.83, 4.0, 33.51], [8.87, 2.03, 31.64], [10.92, 3.93, 31.51], [10.81, 2.09, 29.27], [8.9, 3.95, 29.7], [8.82, 5.94, 39.43], [6.83, 7.93, 39.42], [10.82, 5.94, 37.44], [8.83, 7.94, 37.48], [8.83, 5.94, 35.46], [10.82, 7.94, 35.47], [10.89, 5.96, 33.46], [8.83, 7.9, 33.5], [8.84, 5.98, 31.5], [10.87, 7.93, 31.43], [11.2, 5.85, 29.61], [8.64, 8.01, 29.79], [4.83, 9.93, 39.43], [2.83, 11.93, 39.42], [6.83, 9.93, 37.44], [4.83, 11.93, 37.48], [4.83, 9.94, 35.46], [6.83, 11.93, 35.47], [6.78, 9.9, 33.53], [4.82, 11.95, 33.5], [4.83, 10.02, 31.5], [6.77, 11.93, 31.59], [6.79, 9.98, 29.31], [4.93, 12.0, 29.48], [4.83, 1.94, 39.43], [2.83, 3.94, 39.42], [6.83, 1.95, 37.44], [4.83, 3.94, 37.48], [4.83, 1.95, 35.46], [6.83, 3.94, 35.47], [6.81, 2.01, 33.5], [4.8, 3.94, 33.43], [4.84, 1.95, 31.44], [6.8, 3.95, 31.47], [7.14, 1.93, 29.65], [4.68, 3.66, 29.22], [4.83, 5.94, 39.43], [2.83, 7.93, 39.42], [6.83, 5.94, 37.44], [4.83, 7.94, 37.48], [4.83, 5.94, 35.46], [6.83, 7.94, 35.47], [6.76, 5.93, 33.46], [4.79, 7.93, 33.44], [4.69, 5.89, 31.31], [6.69, 7.97, 31.5], [6.62, 5.97, 29.58], [4.74, 8.09, 29.49], [0.84, 9.93, 39.43], [10.82, 11.93, 39.42], [2.84, 9.93, 37.44], [0.84, 11.93, 37.48], [0.84, 9.94, 35.46], [2.84, 11.93, 35.47], [2.82, 9.94, 33.48], [0.83, 11.91, 33.48], [0.8, 9.91, 31.34], [2.82, 11.95, 31.58], [2.88, 10.25, 29.56], [0.56, 11.93, 29.28], [0.84, 1.94, 39.43], [10.82, 3.94, 39.42], [2.84, 1.95, 37.44], [0.84, 3.94, 37.48], [0.84, 1.95, 35.46], [2.84, 3.94, 35.47], [2.82, 1.94, 33.49], [0.88, 3.95, 33.44], [0.8, 1.86, 31.48], [2.84, 3.85, 31.35], [2.67, 1.66, 29.5], [0.95, 3.81, 29.54], [0.84, 5.94, 39.43], [10.82, 7.93, 39.42], [2.84, 5.94, 37.44], [0.84, 7.94, 37.48], [0.84, 5.94, 35.46], [2.84, 7.94, 35.47], [2.84, 5.94, 33.43], [0.87, 7.94, 33.41], [1.04, 5.99, 31.32], [2.88, 8.03, 31.39], [2.94, 5.85, 28.62], [1.26, 8.08, 29.22]], "largest_force_eV_per_A": 0.054}, "notes_on_the_results": {"warnings": ["Y₃Al₅O₁₂'s bare levels, and so the dipole, are those of its partly filled plane, and may be far from a real surface's. So may the line-up, where the crystals hardly bond."]}, "run_times": ["structure search with the learned potential PET-MAD and D3 (388 atoms): 1,984 s on 16 vCPUs (AMD EPYC).", "r²SCAN+rVV10 potentials and edges of a bulk crystal in our DFT code (80 atoms): 13 s on 16 vCPUs (AMD EPYC).", "HSE06 band edges of a bulk crystal in our DFT code (80 atoms): 28 s on 60 vCPUs (AMD EPYC).", "r²SCAN+rVV10 relaxation of a slab in our DFT code, 3 runs (108 to 388 atoms): 100 to 2,062 s each on 16 vCPUs (Intel Xeon).", "r²SCAN+rVV10 single point of a slab in our DFT code, 3 runs (108 to 388 atoms): 75 to 683 s each on 16 vCPUs (Intel Xeon)."]}